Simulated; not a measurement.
{"title": "Ordered monolayers of R–PO(OH)₂ (R = 12,12,12-trifluorododecyl) on bare Al(111)", "method": "Plane-wave PAW DFT in VASP 6.6.1, at 0 K with no vibrations. rev-vdW-DF2 relaxed the structures, and r²SCAN+rVV10, optB88-vdW and BEEF-vdW are single points on those. The three vdW-DFs use VASP's recommended PAW datasets at 500 eV, and r²SCAN+rVV10 harder ones at 600 eV. The single points have real-space projectors, a dipole correction and on a metal a finer mesh of k-points than the relaxations. Smearing is Gaussian, of 0.15 eV on a metal and otherwise 0.03, and energies are extrapolated to none. At each density, rigid molecules with extended chains were packed from random starts, the learned potential PET-MAD-S with D3 relaxed and varied the best of those, and DFT relaxed the lowest few. The free molecule is the lowest of up to four conformers, with its chain extended. A second search on the potential began from the lowest arrangements of the heads and their protons that it had found with ethyl tails.", "known_errors": "This kind of calculation missed our marks against measured monolayers, each of which was compared at its measured density, or else at the one with the lowest energy per molecule. For 33 layers the change of work function was off by 0.5 to 0.6 eV (69 to 87%, by the functional), mostly too negative, which is about as poor as guessing one value. Only 8 of those were measured from a clean face, and there rev-vdW-DF2 was off by 0.4 eV (56%). The tilts of 22 were off by 23° (109%), mostly too large. The thicknesses of 13 were off by 18%, and the densities of 18 by 19%, both mostly too small. The energies are unchecked. A second, harder search of 55 random layers found a packing over 0.1 eV lower for 3 of them, by up to 0.3 eV (16%). It moved their changes of work function, which depend strongly on the packing, by about 0.14 eV (12%) on average, and by up to 1.6 eV. Finer k-points moved 16 layers' energies by at most 0.02 eV (0.3% on average). The layer is a perfect crystal with at most three molecules in its cell, on a flat face. So small a cell can space the heads unevenly, which overstates a layer's crowding. A real layer has disordered chains, domains and pinholes, and may rebuild the face, as thiolates do on Cu, Ag and Au by binding adatoms. The search started from the stated form of the head, with acidic protons free to move, so another form may be lower. No barrier to forming the layer, or to its falling apart, was calculated. The energies leave out the entropy that a gas loses on binding, and any solvent, so they don't by themselves say which density forms. ", "face": {"name": "bare Al(111)", "made": "The slab was cut from the bulk crystal, with 4 atomic layers. The lowest 2 are held at the bulk's places. It keeps the lattice constants of r²SCAN+rVV10, and was relaxed again in each layer's own cell.", "known_error": "This slab is thin: in single points with six more planes, three layers bound 0.05 to 0.14 eV (3 to 4%) more weakly, and their changes of work function were up to 0.1 eV (8%) more negative."}, "molecule": {"formula": "C₁₂H₂₄F₃O₃P", "smiles": "OP(=O)(O)CCCCCCCCCCCC(F)(F)F", "R": "12,12,12-trifluorododecyl"}, "equation": "R–PO(OH)₂ → RPO₃H* + ½ H₂", "notation": "* marks what is on the face, and a negative energy is downhill from the clean face and the gas. A tilt is from the face's normal, and the thickness runs from the clean face's highest atom to each molecule's highest, both other than H, and is averaged over the cell's molecules. The change of work function is that of the vacuum level over the face, against that under the slab.", "layers": [{"molecules_per_nm²": 4.84, "area_per_molecule_Å²": 20.7, "molecules_in_the_cell": 1, "k_points": "10×10", "energy_of_the_equation_per_molecule_eV": {"rev-vdW-DF2": -3.37, "r²SCAN+rVV10": -3.48, "optB88-vdW": -4.0, "BEEF-vdW": -2.76}, "energy_per_area_in_rev-vdW-DF2_eV_per_nm²": -16.3, "change_of_work_function_eV": {"rev-vdW-DF2": -0.46, "r²SCAN+rVV10": -0.58, "optB88-vdW": -0.41, "BEEF-vdW": -0.37}, "work_function_of_the_clean_slab_eV": {"rev-vdW-DF2": 4.32, "r²SCAN+rVV10": 4.21, "optB88-vdW": 4.26, "BEEF-vdW": 4.32}, "tilt_of_each_tail_degrees": [34], "thickness_Å": 17.2, "gauche_bonds_within_the_cell's_tails": 0, "each_molecule's_bonds_to_the_face_Å": ["O–Al 1.92, O–Al 2.01"], "packings_relaxed_with_the_potential": 219, "DFT's_other_packings_above_it_eV_per_molecule": [0.03, 0.12, 0.12]}, {"molecules_per_nm²": 4.15, "area_per_molecule_Å²": 24.1, "molecules_in_the_cell": 2, "k_points": "4×9", "energy_of_the_equation_per_molecule_eV": {"rev-vdW-DF2": -3.45, "r²SCAN+rVV10": -3.46, "optB88-vdW": -4.06, "BEEF-vdW": -3.03}, "energy_per_area_in_rev-vdW-DF2_eV_per_nm²": -14.3, "change_of_work_function_eV": {"rev-vdW-DF2": -0.28, "r²SCAN+rVV10": -0.39, "optB88-vdW": -0.24, "BEEF-vdW": -0.2}, "work_function_of_the_clean_slab_eV": {"rev-vdW-DF2": 4.23, "r²SCAN+rVV10": 4.15, "optB88-vdW": 4.21, "BEEF-vdW": 4.27}, "tilt_of_each_tail_degrees": [41, 42], "thickness_Å": 15.9, "gauche_bonds_within_the_cell's_tails": 0, "each_molecule's_bonds_to_the_face_Å": ["O–Al 1.91, O–Al 2.00", "O–Al 1.90, O–Al 1.98"], "packings_relaxed_with_the_potential": 239, "DFT's_other_packings_above_it_eV_per_molecule": [0.06, 0.18]}, {"molecules_per_nm²": 3.63, "area_per_molecule_Å²": 27.6, "molecules_in_the_cell": 1, "k_points": "7×8", "energy_of_the_equation_per_molecule_eV": {"rev-vdW-DF2": -3.48, "r²SCAN+rVV10": -3.49, "optB88-vdW": -4.09, "BEEF-vdW": -3.05}, "energy_per_area_in_rev-vdW-DF2_eV_per_nm²": -12.6, "change_of_work_function_eV": {"rev-vdW-DF2": -0.87, "r²SCAN+rVV10": -0.95, "optB88-vdW": -0.83, "BEEF-vdW": -0.79}, "work_function_of_the_clean_slab_eV": {"rev-vdW-DF2": 4.3, "r²SCAN+rVV10": 4.17, "optB88-vdW": 4.23, "BEEF-vdW": 4.29}, "tilt_of_each_tail_degrees": [50], "thickness_Å": 14.3, "gauche_bonds_within_the_cell's_tails": 0, "each_molecule's_bonds_to_the_face_Å": ["O–Al 1.92, O–Al 1.98"], "packings_relaxed_with_the_potential": 239, "DFT's_other_packings_above_it_eV_per_molecule": [0.0, 0.04, 0.1]}], "between_the_densities": {"molecules_per_nm²_with_the_lowest_energy_per_molecule": {"rev-vdW-DF2": 3.63, "r²SCAN+rVV10": 3.63, "optB88-vdW": 3.63, "BEEF-vdW": 3.63}, "one_density_is_within_0.05_eV_of_the_lowest_in_every_method": true, "energy_of_each_added_molecule_eV": {"from 3.63 to 4.15 per nm²": {"rev-vdW-DF2": -3.2, "r²SCAN+rVV10": -3.2, "optB88-vdW": -3.9, "BEEF-vdW": -2.8}, "from 4.15 to 4.84 per nm²": {"rev-vdW-DF2": -2.9, "r²SCAN+rVV10": -3.6, "optB88-vdW": -3.6, "BEEF-vdW": -1.2}}, "note": "An added molecule's energy is a small difference between two layers, which magnifies their errors several times."}, "structure_of_one_layer": {"molecules_per_nm²": 4.15, "cell_Å": [[-9.871, -2.442, 0.0], [0.0, -4.885, 0.0], [0.0, 0.0, 42.0]], "atoms_Å": ["Al -2.82 -3.26 1.00 held", "Al -1.41 -4.07 3.30 held", "Al 0.02 -0.03 5.58", "Al -8.52 -3.31 8.12", "Al 0.00 -3.26 1.00 held", "Al -8.46 -6.51 3.30 held", "Al -7.07 -2.42 5.67", "Al -5.59 -3.31 7.90", "Al -1.41 -0.81 1.00 held", "Al 0.00 -1.63 3.30 held", "Al -8.42 -4.86 5.59", "Al -7.02 -5.72 8.24", "Al -7.05 -5.70 1.00 held", "Al -5.64 -1.63 3.30 held", "Al -4.22 -2.43 5.64", "Al -2.71 -3.32 8.38", "Al -8.46 -3.26 1.00 held", "Al -7.05 -4.07 3.30 held", "Al -5.64 -4.93 5.64", "Al -4.21 -5.79 8.29", "Al -5.64 -3.26 1.00 held", "Al -4.23 -4.07 3.30 held", "Al -2.87 -4.87 5.66", "Al -1.44 -0.90 7.83", "Al -4.23 -5.70 1.00 held", "Al -2.82 -1.63 3.30 held", "Al -1.44 -2.48 5.59", "Al 0.02 -3.30 7.80", "O -4.20 -0.67 10.19", "P -3.14 0.05 11.04", "O -2.56 1.31 10.36", "O -1.98 -1.00 11.39", "C -3.86 0.52 12.62", "C -4.52 -0.66 13.35", "C -5.40 -0.22 14.51", "C -6.02 -1.39 15.28", "C -6.98 -0.96 16.39", "C -7.59 -2.12 17.16", "C -8.55 -1.66 18.26", "C -9.16 -2.81 19.07", "C -10.08 -2.31 20.19", "C -10.67 -3.43 21.05", "C -11.47 -2.87 22.23", "C -12.03 -3.92 23.15", "F -12.74 -3.38 24.17", "F -12.89 -4.78 22.48", "F -11.05 -4.71 23.69", "H -2.14 -1.91 11.01", "H -4.60 1.30 12.39", "H -3.06 0.98 13.24", "H -5.13 -1.24 12.63", "H -3.74 -1.36 13.71", "H -4.82 0.41 15.22", "H -6.21 0.43 14.12", "H -5.21 -2.01 15.71", "H -6.55 -2.05 14.57", "H -7.79 -0.34 15.94", "H -6.45 -0.29 17.09", "H -8.13 -2.79 16.46", "H -6.79 -2.73 17.61", "H -9.36 -1.06 17.81", "H -8.02 -0.98 18.95", "H -8.35 -3.42 19.51", "H -9.72 -3.49 18.40", "H -10.90 -1.70 19.76", "H -9.51 -1.62 20.85", "H -11.32 -4.08 20.43", "H -9.86 -4.07 21.43", "H -12.32 -2.25 21.88", "H -10.83 -2.21 22.85", "O 1.20 -0.64 10.00", "P 2.14 0.17 10.89", "O 2.75 1.41 10.21", "O 3.28 -0.84 11.40", "C 1.27 0.72 12.36", "C 0.73 -0.44 13.20", "C -0.23 0.04 14.29", "C -0.85 -1.13 15.06", "C -1.82 -0.69 16.15", "C -2.42 -1.87 16.92", "C -3.39 -1.46 18.02", "C -3.97 -2.65 18.77", "C -4.94 -2.25 19.89", "C -5.47 -3.45 20.67", "C -6.35 -3.02 21.84", "C -6.92 -4.16 22.62", "F -7.75 -3.75 23.62", "F -7.68 -5.00 21.82", "F -5.95 -4.95 23.19", "H 3.20 -1.74 10.98", "H 0.44 1.35 11.97", "H 1.94 1.38 12.94", "H 0.19 -1.14 12.54", "H 1.57 -0.99 13.65", "H 0.30 0.71 14.99", "H -1.03 0.64 13.83", "H -0.04 -1.74 15.51", "H -1.37 -1.79 14.34", "H -2.63 -0.09 15.70", "H -1.30 -0.02 16.86", "H -2.94 -2.54 16.20", "H -1.60 -2.47 17.36", "H -4.21 -0.85 17.59", "H -2.86 -0.79 18.74", "H -3.15 -3.25 19.21", "H -4.49 -3.32 18.06", "H -5.79 -1.68 19.46", "H -4.43 -1.56 20.59", "H -6.04 -4.11 19.99", "H -4.62 -4.05 21.05", "H -7.20 -2.41 21.49", "H -5.78 -2.40 22.55"]}, "run_times": ["rev-vdW-DF2 relaxation of a molecule in VASP, with the learned potential PET-MAD-S choosing the steps, 4 runs (43 atoms): 434 to 1,027 s each on 32 vCPUs (AMD EPYC).", "single points of a molecule in VASP, in rev-vdW-DF2, optB88-vdW, BEEF-vdW (43 atoms): 532 s on 32 vCPUs (AMD EPYC).", "single points of a molecule in VASP, in r²SCAN+rVV10 (43 atoms): 418 s on 32 vCPUs (AMD EPYC).", "rev-vdW-DF2 relaxation of a molecule in VASP, with the learned potential PET-MAD-S choosing the steps (2 atoms): 160 s on 8 vCPUs (AMD EPYC).", "single points of a molecule in VASP, in rev-vdW-DF2, optB88-vdW, BEEF-vdW (2 atoms): 206 s on 8 vCPUs (AMD EPYC).", "single points of a molecule in VASP, in r²SCAN+rVV10 (2 atoms): 183 s on 8 vCPUs (AMD EPYC).", "search over packings with the learned potential PET-MAD-S and D3, 12 runs (24 to 58 atoms): 143 to 564 s each on 16 vCPUs (AMD EPYC).", "rev-vdW-DF2 relaxation in VASP, with the learned potential PET-MAD-S choosing the steps, 12 runs (54 to 112 atoms): 433 to 8,432 s each on 32 vCPUs (AMD EPYC, Intel Xeon).", "rev-vdW-DF2 relaxation in VASP, with the learned potential PET-MAD-S choosing the steps, 8 runs (12 to 28 atoms): 422 to 983 s each on 16 vCPUs (AMD EPYC, Intel Xeon).", "single points in VASP, in rev-vdW-DF2, optB88-vdW, BEEF-vdW, 4 runs (54 to 112 atoms): 1,100 to 1,845 s each on 32 vCPUs (AMD EPYC).", "single points in VASP, in r²SCAN+rVV10, 6 runs (12 to 112 atoms): 419 to 2,310 s each on 32 vCPUs (AMD EPYC, Intel Xeon).", "single points in VASP, in rev-vdW-DF2, with spin, 3 runs (54 to 112 atoms): 261 to 925 s each on 32 vCPUs (AMD EPYC).", "single points in VASP, in rev-vdW-DF2, optB88-vdW, BEEF-vdW, 4 runs (12 to 28 atoms): 534 to 1,054 s each on 16 vCPUs (AMD EPYC).", "search over packings with the learned potential PET-MAD-S and D3, 6 runs (52 to 112 atoms): 304 to 1,135 s each on 32 vCPUs (AMD EPYC, Intel Xeon)."]}